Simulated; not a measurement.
{"series": "Adsorption of the compounds MCl4 on hydroxylated α-Al₂O₃(1-102), with 4.1 terminal OH and 4.1 bridging OH per nm²", "what_changes": "the central atom M", "about": "These values are gathered from the members' own records, and the series may have further members that aren't given here. A pair of members is compared in the methods that have both. The methods disagree on it if two put it in opposite orders, each by more than any stated margin, and it's otherwise too close to tell if one is within that margin. Signs are counted likewise. A percentage is null where the mean size is within the margin. Agreement between methods doesn't show that they're right.", "quantities": [{"quantity": "adsorption energy, in eV", "methods_and_checks": ["Plane-wave PAW DFT, with one adsorbate in a periodic slab's cell. A learned potential proposed the poses, r²SCAN+rVV10 relaxed the best, and the other functionals took its lowest structure, which they relaxed again on metals and left as it was elsewhere, so another form may be lower in them. Each value is for the lowest structure found in which the adsorbate stays whole, counted from the clean slab and the free adsorbate, and is negative for binding. A member that reacted in every start, or in effect in its lowest structure, is missing. Reactions weren't searched for and no barrier was calculated, so a member with no remark on a lower product may be only metastable too. Members can also differ in their cell, as each one's coverage shows, and unlike surfaces in their slab's thickness and in how fully they're ended."], "members": [{"member": "SiCl4", "note": "0.8 per nm²; Si bonded to the surface's O at 1.66 Å, hydrogen-bonded; counted from a metastable form of the clean slab; the search also met a lower product of a reaction, at -1.88 eV in r²SCAN+rVV10; its class is unchecked against measurements", "r²SCAN+rVV10": -1.21, "rev-vdW-DF2": -0.98, "RPBE-D3": -0.83, "HSE06-D3": -1.35, "ωB97M-V": -1.28}, {"member": "TiCl4", "note": "0.8 per nm²; Ti bonded to the surface's O at 1.91 Å, hydrogen-bonded, with 1 O–H bond of the slab opened; counted from a metastable form of the clean slab; its class is unchecked against measurements", "r²SCAN+rVV10": -2.59, "rev-vdW-DF2": -2.12, "RPBE-D3": -2.11, "HSE06-D3": -2.86, "ωB97M-V": -2.67}, {"member": "ZrCl4", "note": "0.8 per nm²; Zr bonded to the surface's O at 2.19 Å, hydrogen-bonded, with 1 O–H bond of the slab opened; counted from a metastable form of the clean slab; its class is unchecked against measurements", "r²SCAN+rVV10": -3.43, "rev-vdW-DF2": -2.85, "RPBE-D3": -2.65, "HSE06-D3": -3.76, "ωB97M-V": -3.66}, {"member": "HfCl4", "note": "0.8 per nm²; Hf bonded to the surface's O at 2.18 Å, hydrogen-bonded, with 1 Al–O and 1 O–H bonds of the slab opened; counted from a metastable form of the clean slab; its class is unchecked against measurements", "r²SCAN+rVV10": -3.79, "rev-vdW-DF2": -3.19, "RPBE-D3": -2.94, "HSE06-D3": -4.1, "ωB97M-V": -3.99}], "agreement": {"margin": 0.05, "all methods": {"on_each_member's_sign": {"agree": 4, "disagree": 0}, "on_each_pair's_order": {"agree": 6, "disagree": 0}}, "rev-vdW-DF2 against r²SCAN+rVV10": {"on_each_member's_sign": {"agree": 4, "disagree": 0}, "on_each_pair's_order": {"agree": 6, "disagree": 0}, "mean_difference": 0.47, "mean_absolute_difference_as_percent_of_the_mean_size": 17.1, "mean_absolute_difference_in_changes_between_members_as_percent_of_their_mean_size": 14.2}, "RPBE-D3 against r²SCAN+rVV10": {"on_each_member's_sign": {"agree": 4, "disagree": 0}, "on_each_pair's_order": {"agree": 6, "disagree": 0}, "mean_difference": 0.623, "mean_absolute_difference_as_percent_of_the_mean_size": 22.6, "mean_absolute_difference_in_changes_between_members_as_percent_of_their_mean_size": 19.9}, "HSE06-D3 against r²SCAN+rVV10": {"on_each_member's_sign": {"agree": 4, "disagree": 0}, "on_each_pair's_order": {"agree": 6, "disagree": 0}, "mean_difference": -0.262, "mean_absolute_difference_as_percent_of_the_mean_size": 9.5, "mean_absolute_difference_in_changes_between_members_as_percent_of_their_mean_size": 7.1}, "ωB97M-V against r²SCAN+rVV10": {"on_each_member's_sign": {"agree": 4, "disagree": 0}, "on_each_pair's_order": {"agree": 6, "disagree": 0}, "mean_difference": -0.145, "mean_absolute_difference_as_percent_of_the_mean_size": 5.3, "mean_absolute_difference_in_changes_between_members_as_percent_of_their_mean_size": 7.0}}}]}